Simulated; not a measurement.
{"title": "Diffusion of Ni through Ta₅N₆, as an interstitial", "series": ["Guests in Ta₅N₆, between the sites", "Ni in conducting nitrides, between the sites"], "method": "Plane-wave PAW DFT in our DFT code, in a neutral periodic cell of the ideal crystal, of fixed size, at 0 K, with no zero-point energy or spin–orbit coupling. The learned potentials PET-MAD-S 1.6 and PET-OMat-S 1.0 proposed starting structures, and give none of the values. r²SCAN relaxed them with quicker settings: a 2×2×1 k-mesh, a smearing of 0.2 eV, coarser grids, larger cores for a host's late metals, and plane waves that fade out around 390 eV. r²SCAN's energies are single points at those structures, on a 7×7×3 mesh (interpolated from a coarser one) with that cutoff at 510 eV and a search for lower electronic and magnetic states, and are extrapolated from a smearing of 0.1 eV to none. PBEsol, RPBE and optB86b-vdW gave single points on the coarse mesh, with spin only where r²SCAN has moments and with those structures stretched to each one's own lattice, and take r²SCAN's correction for the mesh. HSE06 did likewise at r²SCAN's lattice, for r²SCAN's lowest form and highest saddle alone, though a hybrid on so coarse a mesh is unreliable in a conductor. Tantalum has 13 valence electrons.", "search": "As the barrier was high, each potential led a search of its own. In the one that is kept, the potential found 30 forms and tried 234 paths between them. Over both, r²SCAN made 74 relaxations, screened the saddles that could matter by single points, and made 69 climbing-image elastic bands, from bent starts. No saddle's vibrations were calculated. The search lets the guest push out a host atom that stays near, but adds no other defect to the ideal crystal. This is diffusion through the perfect lattice, while in a real film grain boundaries are often much faster.", "definitions": "The migration barrier is the highest saddle of the lowest path found on which the guest can travel without end, over the defect's lowest form. The highest saddle over the guest's own element is the solution energy plus the barrier. The guest comes from face-centred cubic Ni, whose atoms' moments, in μB, are 0.7 in r²SCAN, 0.6 in PBEsol, 0.7 in RPBE and 0.6 in optB86b-vdW. A relaxation volume is by how much the defect would swell the crystal at a fixed shape (which the bulk modulus also assumes), and directions are on the conventional cell's three axes.", "known_errors": "Interstitials' barriers in compounds haven't been checked against measurements. In tests, a final mesh 1.6 times as dense moved 9 barriers by 0.01 eV on average (0.4% of their size, and 0.03 eV at most), and 21 vacancies' formation energies by 0.03 eV on average (1.4% of their size, and 0.13 eV at most). Cells of twice the size moved 14 barriers by 0.09 eV on average (3.0% of their size, and 0.39 eV at most), and 12 vacancies' formation energies by 0.07 eV on average (2.3% of their size, and 0.29 eV at most). VASP in our DFT code's place moved 7 barriers by 0.01 eV on average (0.3% of their size, and 0.02 eV at most), and 4 vacancies' formation energies by 0.01 eV on average (0.3% of their size, and 0.02 eV at most). The search can miss a lower path or form. Of 53 routes that a test searched again, twice as hard and with other potentials, 4 ended with a saddle or a resting form over 0.1 eV lower, and 2 with one that much higher, by up to 23% of the barrier. ", "host": {"name": "Ta₅N₆", "structure": "Nb₅N₆ type, with ordered metal vacancies", "space_group": "P6_3/mcm (193)", "r²SCAN lattice constants, Å": [5.186, 5.186, 10.42], "r²SCAN bulk modulus, GPa": 306, "supercell": "176 sites, at least 10.37 Å from their images", "formation energy, eV per atom": {"r²SCAN": -1.3, "PBEsol": -1.31, "RPBE": -0.93, "optB86b-vdW": -1.3}, "r²SCAN mean Bader charges, e": {"Ta": 2.05, "N": -1.71}}, "values": {"migration barrier, eV": {"r²SCAN": 3.17, "PBEsol": 3.52, "RPBE": 3.0, "optB86b-vdW": 3.29, "HSE06": 2.94}, "solution energy, eV": {"r²SCAN": 2.58, "PBEsol": 2.25, "RPBE": 2.6, "optB86b-vdW": 2.28}, "highest saddle over the guest's own element, eV": {"r²SCAN": 5.74, "PBEsol": 5.78, "RPBE": 5.6, "optB86b-vdW": 5.57}, "directions": "That barrier is for travel within the (0 0 1) plane or any equivalent.", "migration barrier in all three dimensions (an upper bound), eV": {"r²SCAN": 6.73, "PBEsol": 7.38, "RPBE": 6.43, "optB86b-vdW": 7.08}, "agreement": "r²SCAN, PBEsol, RPBE and optB86b-vdW put the migration barrier from 3.00 to 3.52 eV, a spread of 16% of r²SCAN's value."}, "rates": {"about": "Each is log₁₀ of a rate in s⁻¹, as ν exp(−E/kT) with that functional's energy. ν is 2.8 THz, the frequency in a sine-shaped well of the limiting hop's r²SCAN height, length and mass. That leaves out the entropy and the number of equivalent hops, which can add two or more decades, and an error of 0.1 eV is 0.75 decades at 400 °C.", "one interstitial's passages over the highest saddle": {"100 °C": {"r²SCAN": -30.3, "PBEsol": -35.1, "RPBE": -28.1, "optB86b-vdW": -31.9}, "400 °C": {"r²SCAN": -11.3, "PBEsol": -13.9, "RPBE": -10.0, "optB86b-vdW": -12.2}, "800 °C": {"r²SCAN": -2.4, "PBEsol": -4.1, "RPBE": -1.6, "optB86b-vdW": -3.0}}}, "the lowest form, in r²SCAN": {"form": "The guest lies off the sites, 1.81 Å from the nearest.", "guest's nearest atoms' distances, Å": {"N": [1.9, 1.96, 1.97]}, "guest's Bader charge, e": 0.49, "guest's Bader volume, Å³": 9.5, "guest's moment, μB": 0.0, "relaxation volume, Å³": 5.2, "atoms around the guest (x y z from it, Å)": "N 0.56 -1.01 -1.51; N 1.46 0.59 1.17; N -1.26 -0.98 1.16; Ta 2.30 -0.99 -0.14; Ta -0.32 -2.49 -0.14; N 0.54 2.09 -1.42; N -2.11 0.56 -1.42; N -1.22 2.08 1.12; Ta 0.51 -0.91 2.52; N 1.38 -2.42 1.15; Ta 2.28 2.05 -0.17; Ta -2.96 -0.97 -0.16; Ta 1.35 0.55 -2.80; Ta -1.18 -0.91 -2.79; Ta 0.50 2.01 2.49; Ta -2.03 0.55 2.49; N 3.07 0.54 -1.43; N -2.03 -2.40 -1.42"}, "the highest saddle, in r²SCAN": {"on a hop in which": "an atom of Ta moves 2.63 Å and the guest moves 1.16 Å", "guest's nearest atoms' distances, Å": {"N": [1.8, 1.83]}, "guest's Bader charge, e": 0.37, "guest's Bader volume, Å³": 10.9, "guest's moment, μB": 0.0, "relaxation volume, Å³": 12.1, "atoms around the guest (x y z from it, Å)": "N 0.06 1.05 -1.47; N -0.95 -0.66 1.42; N 1.69 1.01 1.40; N -0.01 -2.07 -1.30; Ta 0.69 2.45 -0.03; Ta -1.84 -1.92 0.00; Ta 2.74 -0.13 0.17; Ta -0.08 0.95 2.65; Ta -0.89 -0.50 -2.64; N 1.81 -1.85 1.22; N -0.88 2.51 1.33; N -2.65 -0.55 -1.35; N 2.52 -0.63 -1.63; Ta -0.01 -2.06 2.68; Ta 1.75 0.98 -2.74"}, "path": {"about": "Energies here are r²SCAN's with the quicker settings, over form A, which is the lowest with the final ones. These hops can be repeated without end in this periodic cell, if perhaps not in an endless crystal, and each round advances the guest by 7.78 Å along [1 0 0] on average.", "forms": {"A": {"energy, eV": 0.0, "form": "The guest lies off the sites, 1.81 Å from the nearest."}, "B": {"energy, eV": 0.9, "form": "The guest lies off the sites, 1.69 Å from the nearest. Empty or shared site: Ta (5.2 Å from the guest). An atom of Ta (5.3 Å from the guest) lies off the sites, 2.09 Å from an atom of N."}, "C": {"energy, eV": 1.07, "form": "The guest lies off the sites, 1.74 Å from the nearest. Empty or shared site: Ta (5.2 Å from the guest). An atom of Ta (4.3 Å from the guest) lies off the sites, 2.09 Å from an atom of N."}, "D": {"energy, eV": 1.53, "form": "The guest lies off the sites, 1.09 Å from the nearest. Empty or shared sites: Ta (1.1 Å from the guest), Ta (4.1 Å from the guest). An atom of Ta (3.5 Å from the guest) lies off the sites, 1.95 Å from an atom of N. An atom of Ta (3.5 Å from the guest) lies off the sites, 1.95 Å from an atom of N."}, "E": {"energy, eV": 1.55, "form": "The guest lies off the sites, 0.95 Å from the nearest. Empty or shared sites: Ta (0.9 Å from the guest), Ta (2.0 Å from the guest). An atom of Ta (2.5 Å from the guest) lies off the sites, 2.06 Å from an atom of N. An atom of Ta (2.5 Å from the guest) lies off the sites, 2.05 Å from an atom of N."}}, "hops": [{"from": "B", "to": "C", "in which": "the guest moves 1.3 Å", "top, eV": 1.23}, {"from": "C", "to": "D", "in which": "an atom of Ta moves 2.63 Å and the guest moves 1.16 Å", "top, eV": 3.3}, {"from": "D", "to": "E", "in which": "the guest moves 2.04 Å", "top, eV": 1.78}, {"from": "E", "to": "E", "in which": "the guest moves 1.1 Å", "top, eV": 1.61}, {"from": "E", "to": "D", "in which": "the guest moves 2.04 Å", "top, eV": 1.78}, {"from": "D", "to": "C", "in which": "an atom of Ta moves 2.63 Å and the guest moves 1.16 Å", "top, eV": 3.3}, {"from": "C", "to": "B", "in which": "the guest moves 1.3 Å", "top, eV": 1.23}]}, "notes_on_the_results": {"doubts": ["In r²SCAN this ideal crystal would gain by forming vacancies at any chemical potentials, so a real one probably differs from it, and nothing is given for an equilibrium."]}, "run_times": ["r²SCAN relaxation of the perfect supercell, in our DFT code (176 atoms): 78 s on 16 vCPUs (AMD EPYC).", "r²SCAN single points at the full cutoff, on the fine mesh with a search for lower electronic states, and on the coarse mesh, in our DFT code (176 atoms): 936 s on 32 vCPUs (Intel Xeon).", "single points in PBEsol, RPBE, optB86b-vdW, in our DFT code (176 atoms): 136 s on 8 vCPUs (AMD EPYC).", "relaxations of a reference crystal or molecule in each functional, in our DFT code, 8 runs (1 to 22 atoms): 5 to 45 s each on 8 vCPUs (AMD EPYC).", "a search for forms and paths with the learned potential PET-MAD-S 1.6, which only proposes structures (177 atoms): 7,031 s on 8 vCPUs (AMD EPYC).", "a stretch of the search for the lowest path, which is many r²SCAN relaxations and elastic bands, in our DFT code, 18 runs (177 atoms): 5 to 4,873 s each on 16 vCPUs (AMD EPYC, Intel Xeon, Intel Xeon 6975P-C).", "a search for forms and paths with the learned potential PET-OMat-S 1.0, which only proposes structures (177 atoms): 6,535 s on 8 vCPUs (Intel Xeon).", "a stretch of the search for the lowest path, which is many r²SCAN relaxations and elastic bands, in our DFT code (177 atoms): 945 s on one H100.", "r²SCAN single points at the full cutoff, on the fine mesh with a search for lower electronic states, and on the coarse mesh, in our DFT code, 3 runs (177 atoms): 43 to 67 s each on one H100.", "single points in PBEsol, RPBE, optB86b-vdW, in our DFT code (177 atoms): 29 s on one H100.", "single points in HSE06, in our DFT code (177 atoms): 60 s on one H100."]}